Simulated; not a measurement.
{"title": "Ordered monolayers of R–COOH (R = undecyl) on bare NiAl(110)", "method": "Plane-wave PAW DFT in VASP 6.6.1, at 0 K with no vibrations. rev-vdW-DF2 relaxed the structures, and r²SCAN+rVV10, optB88-vdW and BEEF-vdW are single points on those. The three vdW-DFs use VASP's recommended PAW datasets at 500 eV, and r²SCAN+rVV10 harder ones at 600 eV. The single points have real-space projectors, a dipole correction and on a metal a finer mesh of k-points than the relaxations. Smearing is Gaussian, of 0.15 eV on a metal and otherwise 0.03, and energies are extrapolated to none. At each density, rigid molecules with extended chains were packed from random starts, the learned potential PET-MAD-S with D3 relaxed and varied the best of those, and DFT relaxed the lowest few. The free molecule is the lowest of up to four conformers, with its chain extended.", "known_errors": "This kind of calculation missed our marks against measured monolayers, each of which was compared at its measured density, or else at the one with the lowest energy per molecule. For 33 layers the change of work function was off by 0.5 to 0.6 eV (69 to 87%, by the functional), mostly too negative, which is about as poor as guessing one value. Only 8 of those were measured from a clean face, and there rev-vdW-DF2 was off by 0.4 eV (56%). The tilts of 22 were off by 23° (109%), mostly too large. The thicknesses of 13 were off by 18%, and the densities of 18 by 19%, both mostly too small. The energies are unchecked. A second, harder search of 55 random layers found a packing over 0.1 eV lower for 3 of them, by up to 0.3 eV (16%). It moved their changes of work function, which depend strongly on the packing, by about 0.14 eV (12%) on average, and by up to 1.6 eV. Finer k-points moved 16 layers' energies by at most 0.02 eV (0.3% on average). The layer is a perfect crystal with at most three molecules in its cell, on a flat face. So small a cell can space the heads unevenly, which overstates a layer's crowding. A real layer has disordered chains, domains and pinholes, and may rebuild the face, as thiolates do on Cu, Ag and Au by binding adatoms. The search started from the stated form of the head, with acidic protons free to move, so another form may be lower. No barrier to forming the layer, or to its falling apart, was calculated. The energies leave out the entropy that a gas loses on binding, and any solvent, so they don't by themselves say which density forms. ", "face": {"name": "bare NiAl(110)", "made": "The slab was cut from the bulk crystal, with 4 atomic layers. The lowest 2 are held at the bulk's places. It keeps the lattice constants of r²SCAN+rVV10, and was relaxed again in each layer's own cell."}, "molecule": {"formula": "C₁₂H₂₄O₂", "smiles": "OC(=O)CCCCCCCCCCC", "R": "undecyl"}, "equation": "R–COOH → RCOO* + ½ H₂", "notation": "* marks what is on the face, and a negative energy is downhill from the clean face and the gas. A tilt is from the face's normal, and the thickness runs from the clean face's highest atom to each molecule's highest, both other than H, and is averaged over the cell's molecules. The change of work function is that of the vacuum level over the face, against that under the slab.", "layers": [{"molecules_per_nm²": 4.33, "area_per_molecule_Å²": 23.1, "molecules_in_the_cell": 1, "k_points": "9×9", "energy_of_the_equation_per_molecule_eV": {"rev-vdW-DF2": -2.38, "r²SCAN+rVV10": -2.34, "optB88-vdW": -2.9, "BEEF-vdW": -2.12}, "energy_per_area_in_rev-vdW-DF2_eV_per_nm²": -10.3, "change_of_work_function_eV": {"rev-vdW-DF2": -1.74, "r²SCAN+rVV10": -1.9, "optB88-vdW": -1.71, "BEEF-vdW": -1.66}, "work_function_of_the_clean_slab_eV": {"rev-vdW-DF2": 4.95, "r²SCAN+rVV10": 4.9, "optB88-vdW": 4.92, "BEEF-vdW": 4.93}, "tilt_of_each_tail_degrees": [40], "thickness_Å": 13.9, "gauche_bonds_within_the_cell's_tails": 0, "each_molecule's_bonds_to_the_face_Å": ["O–Al 1.90, O–Al 1.91"], "packings_relaxed_with_the_potential": 80, "DFT's_other_packings_above_it_eV_per_molecule": [0.01, 0.03]}, {"molecules_per_nm²": 3.46, "area_per_molecule_Å²": 28.9, "molecules_in_the_cell": 2, "k_points": "5×6", "energy_of_the_equation_per_molecule_eV": {"rev-vdW-DF2": -2.29, "r²SCAN+rVV10": -2.29, "optB88-vdW": -2.78, "BEEF-vdW": -2.02}, "energy_per_area_in_rev-vdW-DF2_eV_per_nm²": -7.9, "change_of_work_function_eV": {"rev-vdW-DF2": -1.57, "r²SCAN+rVV10": -1.73, "optB88-vdW": -1.57, "BEEF-vdW": -1.5}, "work_function_of_the_clean_slab_eV": {"rev-vdW-DF2": 4.89, "r²SCAN+rVV10": 4.86, "optB88-vdW": 4.88, "BEEF-vdW": 4.89}, "tilt_of_each_tail_degrees": [57, 49], "thickness_Å": 11.8, "gauche_bonds_within_the_cell's_tails": 0, "each_molecule's_bonds_to_the_face_Å": ["O–Al 1.90, O–Al 1.90", "O–Al 1.88, O–Al 1.92"], "packings_relaxed_with_the_potential": 80, "DFT's_other_packings_above_it_eV_per_molecule": [0.02, 0.18]}], "between_the_densities": {"molecules_per_nm²_with_the_lowest_energy_per_molecule": {"rev-vdW-DF2": 4.33, "r²SCAN+rVV10": 4.33, "optB88-vdW": 4.33, "BEEF-vdW": 4.33}, "one_density_is_within_0.05_eV_of_the_lowest_in_every_method": true, "energy_of_each_added_molecule_eV": {"from 3.46 to 4.33 per nm²": {"rev-vdW-DF2": -2.7, "r²SCAN+rVV10": -2.6, "optB88-vdW": -3.4, "BEEF-vdW": -2.5}}, "note": "An added molecule's energy is a small difference between two layers, which magnifies their errors several times."}, "structure_of_one_layer": {"molecules_per_nm²": 4.33, "cell_Å": [[-2.857, 4.041, 0.0], [-2.857, -4.041, 0.0], [0.0, 0.0, 42.0]], "atoms_Å": ["Ni -2.86 2.02 1.00 held", "Al -4.29 0.00 1.00 held", "Ni 0.00 0.00 3.02 held", "Al -1.43 -2.02 3.02 held", "Ni -2.85 -2.02 5.04", "Al -1.43 -0.00 5.02", "Ni -2.87 -0.04 6.90", "Al -1.42 1.99 7.36", "Ni -2.86 -2.02 1.00 held", "Al -1.43 0.00 1.00 held", "Ni -2.86 0.00 3.02 held", "Al -1.43 2.02 3.02 held", "Ni -2.86 2.02 5.13", "Al -4.28 -0.00 5.01", "Ni 0.01 0.02 6.88", "Al -1.44 -2.04 7.39", "O -1.13 -1.88 9.27", "C 0.02 -1.72 9.82", "O 1.13 -1.92 9.23", "C 0.05 -1.17 11.23", "C 1.45 -1.00 11.81", "C 1.43 -0.34 13.19", "C 2.83 -0.16 13.78", "C 2.82 0.51 15.15", "C 4.22 0.69 15.74", "C 4.23 1.35 17.12", "C 5.62 1.53 17.71", "C 5.62 2.18 19.09", "C 7.02 2.35 19.68", "C 7.00 2.99 21.07", "H -0.59 -1.81 11.87", "H -0.47 -0.19 11.17", "H 2.05 -0.39 11.11", "H 1.95 -1.98 11.86", "H 0.92 0.64 13.12", "H 0.81 -0.95 13.88", "H 3.33 -1.14 13.85", "H 3.45 0.44 13.08", "H 2.21 -0.09 15.85", "H 2.32 1.49 15.09", "H 4.72 -0.30 15.81", "H 4.84 1.28 15.04", "H 3.73 2.34 17.05", "H 3.61 0.75 17.81", "H 6.24 2.13 17.02", "H 6.12 0.54 17.77", "H 5.01 1.57 19.78", "H 5.12 3.17 19.03", "H 7.63 2.97 19.00", "H 7.52 1.37 19.74", "H 6.44 2.37 21.79", "H 8.02 3.13 21.47", "H 6.52 3.98 21.05"]}, "run_times": ["rev-vdW-DF2 relaxation of a molecule in VASP, with the learned potential PET-MAD-S choosing the steps, 2 runs (38 atoms): 547 to 549 s each on 32 vCPUs (AMD EPYC).", "single points of a molecule in VASP, in rev-vdW-DF2, optB88-vdW, BEEF-vdW (38 atoms): 533 s on 32 vCPUs (AMD EPYC).", "single points of a molecule in VASP, in r²SCAN+rVV10 (38 atoms): 637 s on 32 vCPUs (AMD EPYC).", "rev-vdW-DF2 relaxation of a molecule in VASP, with the learned potential PET-MAD-S choosing the steps (2 atoms): 160 s on 8 vCPUs (AMD EPYC).", "single points of a molecule in VASP, in rev-vdW-DF2, optB88-vdW, BEEF-vdW (2 atoms): 206 s on 8 vCPUs (AMD EPYC).", "single points of a molecule in VASP, in r²SCAN+rVV10 (2 atoms): 183 s on 8 vCPUs (AMD EPYC).", "search over packings with the learned potential PET-MAD-S and D3 (53 atoms): 256 s on 16 vCPUs (AMD EPYC).", "rev-vdW-DF2 relaxation in VASP, with the learned potential PET-MAD-S choosing the steps, 6 runs (53 to 114 atoms): 2,384 to 3,802 s each on 32 vCPUs (AMD EPYC, Intel Xeon).", "rev-vdW-DF2 relaxation in VASP, with the learned potential PET-MAD-S choosing the steps, 6 runs (16 to 40 atoms): 409 to 2,278 s each on 16 vCPUs (AMD EPYC, Intel Xeon).", "single points in VASP, in rev-vdW-DF2, optB88-vdW, BEEF-vdW, 4 runs (53 to 114 atoms): 1,294 to 5,021 s each on 32 vCPUs (AMD EPYC, Intel Xeon).", "single points in VASP, in rev-vdW-DF2, optB88-vdW, BEEF-vdW, 4 runs (16 to 40 atoms): 1,307 to 3,992 s each on 16 vCPUs (AMD EPYC).", "single points in VASP, in r²SCAN+rVV10, 4 runs (16 to 114 atoms): 2,711 to 13,205 s each on 32 vCPUs (AMD EPYC, Intel Xeon).", "single points in VASP, in rev-vdW-DF2, with spin, 2 runs (53 to 114 atoms): 524 to 2,696 s each on 32 vCPUs (AMD EPYC, Intel Xeon).", "search over packings with the learned potential PET-MAD-S and D3 (114 atoms): 481 s on 32 vCPUs (Intel Xeon)."]}